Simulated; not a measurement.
{"material": "F-43m YNiSb(110) on F-43m HfPdSn(110)", "family": "junctions of semiconductors and insulators", "design": {"substrate": "HfPdSn", "film": "YNiSb", "fit": 1}, "method": "One abrupt interface between two stoichiometric slabs in vacuum, at 0 K, with the film strained to the substrate. Indices are on the axes of each space group's standard setting. Each crystal was relaxed beforehand in r²SCAN+rVV10 in VASP. The learned potential PET-MAD ranked its faces and endings, and with D3 chose the arrangement, and but for magnetic metals and some other magnets set the film's thinning and inner displacements and each slab's far face, which DFT holds as they are. r²SCAN+rVV10 in our DFT code (PAW, 480 eV, dipole correction) relaxed up to 6 Å on each side of the interface, and the same atoms of each slab alone, for up to three pairs of endings. The values are those of the pair with the highest work of separation less the cost of its two cuts, which is the potential's less what the bare slabs gain in DFT. Band edges are those of the unstrained bulk crystals in HSE06, plus any spin–orbit shift from r²SCAN in VASP, lined up by the atoms' potentials in each slab's middle, and followed to the interface along any field there.", "check_against_measurements": {"summary": "The valence offsets were compared with published measurements on 103 pairs, whatever face was measured, and the conduction offsets on 40, many of them derived from measured gaps. They were 0.91 and 0.93 eV off (root mean square). Half of the valence offsets were within 0.38 eV, but 19 missed by over 1 eV, and the worst by 3.9 eV. Sorted afterwards, those with a face that is said to be made neutral by a partly filled plane, or with a warning of a field, did no better than predicting no change, and those with a gap of over 6 eV were about 1.2 eV off. The work and the dipole are unchecked. About a fifth of the library was added after this comparison: most of its magnets, ordered alloys and semimetals, every crystal of over 24 atoms, and those with Pr, Nd or a noble gas.", "properties": {"valence offset": {"bar": "missed, with a mean error in a change of 0.92 eV, against a bar of 0.35 and 1.76 for predicting no change", "least_change_taken_as_resolved": "0.95 eV"}, "conduction offset": {"bar": "missed, with a mean error in a change of 0.70 eV, against a bar of 0.35 and 1.42 for predicting no change", "least_change_taken_as_resolved": "0.95 eV"}}}, "known_limit": "Our DFT code often warns that a k-mesh, which is shifted off Γ, lacks the crystal's symmetry. For 107 bulk crystals with that warning, the HSE06 gaps were within 0.1 eV of VASP's. Its effect on the slabs is untested.", "warnings": ["Nothing tests how far the two crystals would react in time, or whether this interface could be grown. Other faces, endings or oxygen contents can give very different values."], "substrate": {"formula": "HfPdSn", "space_group": "F-43m", "lattice_lengths_A": [6.301, 6.301, 6.301], "face": "(110)", "cells_in_the_ending": 1, "outer_planes_before_relaxing": "HfPdSn, HfPdSn at 2.2 Å", "on_the_relaxed_bare_face": "each element's outermost atom lies at a depth of 0.0 Å for Sn, 0.3 Å for Pd and 0.3 Å for Hf", "hse06_gap_eV": 0.58, "r2scan_rvv10_gap_without_spin_orbit_coupling_eV": 0.48, "spin_orbit_coupling_included": true, "bare_ionisation_energy_eV": 4.67, "bare_electron_affinity_eV": 4.09}, "film": {"formula": "YNiSb", "space_group": "F-43m", "lattice_lengths_A": [6.312, 6.312, 6.312], "face": "(110)", "cells_in_the_ending": 1, "outer_planes_before_relaxing": "YNiSb, YNiSb at 2.2 Å", "on_the_relaxed_bare_face": "each element's outermost atom lies at a depth of 0.0 Å for Sb, 0.1 Å for Y and 0.3 Å for Ni", "note": "The lattice lengths are the unstrained crystal's, and the bare levels the strained film's.", "hse06_gap_eV": 0.4, "r2scan_rvv10_gap_without_spin_orbit_coupling_eV": 0.4, "spin_orbit_coupling_included": true, "bare_ionisation_energy_eV": 3.8, "bare_electron_affinity_eV": 3.4}, "fit": "1 cell of YNiSb(110) on 1 of HfPdSn(110), with [1-10] along [1-10], in 28.1 Å² and 60 atoms; the film is strained by −0.2% and −0.2% in the plane and +0.2% along its normal", "values": {"valence_offset_eV": -0.08, "conduction_offset_eV": -0.26, "work_of_separation_J_per_m2": 3.68, "shortest_distance_across_A": 2.54, "interface_dipole_eV": -0.95, "alignment": "between types I and II, as the two valence edges are nearly level"}, "standard_errors": {}, "definitions": {"valence_offset_eV": "The film's valence edge less the substrate's.", "conduction_offset_eV": "The film's conduction edge less the substrate's.", "work_of_separation_J_per_m2": "The energy to part the interface into two relaxed slabs, with the film still strained.", "shortest_distance_across_A": "The shortest distance between an atom of the substrate and one of the film.", "interface_dipole_eV": "How far joining raises the film's levels against the substrate's, from where a common vacuum level puts them."}, "search": ["the learned potential PET-MAD, with D3's dispersion, relaxed 32 placings, and has a work of separation of 3.65 J/m² for this one", "HfPdSn ends, before relaxing and in one cell of its face, in HfPdSn, HfPdSn at 2.2 Å", "YNiSb ends, before relaxing and in one cell of its face, in YNiSb, YNiSb at 2.2 Å"], "other_endings": [], "bonding": "shortest distance across 2.54 Å (Ni–Hf, the film's atom first); contacts within 1.17 times their covalent radii and 0.7 Å of both atoms' shortest: Ni–Hf 3.6 per nm² at 2.54 Å, Ni–Sn 3.6 per nm² at 2.72 Å, Sb–Pd 3.6 per nm² at 2.73 Å, Y–Pd 3.6 per nm² at 2.86 Å, Sb–Hf 7.1 per nm² at 3.14–3.15 Å, Y–Sn 7.1 per nm² at 3.16 Å", "structure": {"cell_A": [[4.456, 0.0, 0.0], [0.0, 6.301, 0.0], [0.0, 0.0, 56.0]], "symbols": "Hf Pd Sn Hf Pd Sn Hf Pd Sn Hf Pd Sn Hf Pd Sn Hf Pd Sn Hf Pd Sn Hf Pd Sn Hf Pd Sn Hf Pd Sn Y Ni Sb Y Ni Sb Y Ni Sb Y Ni Sb Y Ni Sb Y Ni Sb Y Ni Sb Y Ni Sb Y Ni Sb Y Ni Sb", "substrate_atoms": 30, "positions_from_the_learned_potential_A": [[2.23, 3.12, 7.0], [0.0, 1.55, 6.97], [2.23, 6.2, 6.69], [0.0, 0.0, 9.07], [2.23, 4.73, 9.14], [4.46, 3.16, 9.12], [2.23, 3.15, 11.35], [0.0, 1.58, 11.35], [2.23, 0.0, 11.35], [4.46, 0.0, 13.57], [2.23, 4.73, 13.57], [0.0, 3.15, 13.57], [2.23, 3.15, 15.8], [0.0, 1.58, 15.8], [2.23, 0.0, 15.8], [0.0, 0.0, 18.03], [2.23, 4.73, 18.03], [4.46, 3.15, 18.03], [2.23, 3.15, 20.26], [4.46, 1.58, 20.26], [2.23, 0.0, 20.26], [0.0, 6.3, 22.48], [2.23, 4.72, 22.48], [4.45, 3.15, 22.48], [2.23, 3.15, 24.72], [4.45, 1.57, 24.69], [2.23, 0.02, 24.69], [4.46, 0.02, 26.96], [2.22, 4.76, 26.87], [4.45, 3.12, 26.93], [4.45, 6.26, 49.26], [2.22, 4.57, 49.06], [4.45, 3.12, 49.31], [2.23, 3.06, 47.0], [4.45, 1.46, 47.01], [2.22, 6.22, 47.02], [4.45, 6.21, 44.77], [2.23, 4.64, 44.77], [4.45, 3.06, 44.77], [2.22, 3.06, 42.54], [4.45, 1.49, 42.54], [2.23, 6.21, 42.54], [4.45, 6.21, 40.3], [2.23, 4.64, 40.3], [4.45, 3.06, 40.3], [2.22, 3.06, 38.06], [4.45, 1.49, 38.06], [2.23, 6.21, 38.06], [4.45, 6.21, 35.83], [2.23, 4.64, 35.83], [4.45, 3.06, 35.83], [2.23, 3.06, 33.61], [4.45, 1.49, 33.6], [2.22, 6.22, 33.61], [4.45, 6.2, 31.39], [2.23, 4.64, 31.37], [4.45, 3.05, 31.38], [2.22, 3.05, 29.18], [4.45, 1.43, 29.05], [2.22, 6.24, 29.17]], "relaxed_positions_A": [[2.23, 3.12, 7.0], [0.0, 1.55, 6.97], [2.23, 6.2, 6.69], [0.0, 0.0, 9.07], [2.23, 4.73, 9.14], [4.46, 3.16, 9.12], [2.23, 3.15, 11.35], [0.0, 1.58, 11.35], [2.23, 0.0, 11.35], [4.46, 0.0, 13.57], [2.23, 4.73, 13.57], [0.0, 3.15, 13.57], [2.23, 3.15, 15.8], [0.0, 1.58, 15.8], [2.23, 0.0, 15.8], [0.0, 0.0, 18.03], [2.23, 4.73, 18.03], [4.46, 3.15, 18.03], [2.23, 3.15, 20.26], [4.46, 1.58, 20.26], [2.23, 0.0, 20.26], [-0.0, 6.3, 22.48], [2.23, 4.73, 22.48], [4.45, 3.15, 22.48], [2.23, 3.16, 24.71], [4.45, 1.58, 24.71], [2.23, 0.02, 24.69], [4.45, 0.02, 26.96], [2.23, 4.76, 26.88], [4.45, 3.12, 26.94], [4.45, 6.26, 49.29], [2.22, 4.57, 49.1], [4.45, 3.12, 49.35], [2.23, 3.06, 47.04], [4.45, 1.46, 47.04], [2.22, 6.22, 47.06], [4.45, 6.21, 44.81], [2.22, 4.64, 44.81], [4.45, 3.06, 44.81], [2.22, 3.06, 42.57], [4.45, 1.49, 42.57], [2.23, 6.21, 42.57], [4.45, 6.21, 40.33], [2.22, 4.64, 40.33], [4.45, 3.06, 40.33], [2.22, 3.06, 38.1], [4.45, 1.49, 38.1], [2.23, 6.21, 38.1], [4.45, 6.21, 35.86], [2.22, 4.64, 35.86], [4.45, 3.06, 35.86], [2.22, 3.07, 33.63], [4.45, 1.49, 33.63], [2.22, 6.21, 33.63], [4.45, 6.21, 31.4], [2.23, 4.64, 31.4], [4.45, 3.06, 31.4], [2.23, 3.05, 29.18], [4.45, 1.42, 29.07], [2.23, 6.24, 29.18]], "largest_force_eV_per_A": 0.021}, "run_times": ["structure search with the learned potential PET-MAD and D3 (60 atoms): 144 s on 16 vCPUs (Intel Xeon).", "r²SCAN+rVV10 potentials and edges of a bulk crystal in our DFT code, 2 runs (3 atoms): 7 to 12 s each on 16 vCPUs (Intel Xeon).", "HSE06 band edges of a bulk crystal in our DFT code, 2 runs (3 atoms): 7 to 8 s each on 16 vCPUs (AMD EPYC).", "r²SCAN+rVV10 relaxation of a slab in our DFT code, 3 runs (30 to 60 atoms): 48 to 169 s each on 16 vCPUs (AMD EPYC).", "r²SCAN+rVV10 single point of a slab in our DFT code, 3 runs (30 to 60 atoms): 18 to 131 s each on 16 vCPUs (AMD EPYC, Intel Xeon)."]}